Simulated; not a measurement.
{"formula": "RaLa2PtO5", "space_group": "P4/mbm", "property": "effective masses", "method": {"name": "r²SCAN without spin–orbit coupling or phonons, as the bare bands' conductivity masses, averaged over each edge's carriers at 300 K", "program": "The DFT code and BoltzTraP2 26.3.1", "known_error": "We have no test on the edges of a gap that may lie between d levels, whose masses depend strongly on the functional."}, "notes": ["A carrier's mass is the harmonic mean over directions.", "The distance to the next band is the least at one k-point, among the states within 0.1 eV of the edge.", "Spin–orbit coupling on its heavy atoms can change the masses markedly.", "The remaining notes are on the crystal's structure and ground state.", "Nearly all the compounds of Ra from which the hull is built are copies of like elements' compounds, so a missing competing phase is likelier than usual.", "In our tests on compounds of Rh, Ir, Pd, Pt or Au with oxygen or a halogen, the gap in r²SCAN was typically 30 to 50% narrower than HSE06's, which may itself be too wide.", "With spin–orbit coupling a gap in r²SCAN is usually too narrow, so it needn't be nearer the real one than the gap without."], "structure": {"cell": {"a": 6.946, "c": 5.987}, "sites": [["Ra", "2a", 0, 0, 0], ["La", "4h", 0.1759, 0.6759, 0.5], ["Pt", "2d", 0, 0.5, 0], ["O", "2b", 0, 0, 0.5], ["O", "8k", 0.3611, 0.8611, 0.2492]], "relaxed_in": "r²SCAN", "starting_structure": "a guess, made by putting other elements into another crystal's structure, with its cell estimated from like compounds, by learned potentials and a fit to DFT's volumes"}, "values": {"electron_mass_mₑ": 0.82, "electron_masses_by_direction_mₑ": {"in the ab plane": 0.67, "along c": 1.5}, "electron_density_of_states_mass_mₑ": 1.3, "effective_density_of_conduction_states_at_300_K_per_cm3": 3.8e+19, "conduction_bottom_at": "M", "distance_to_the_next_conduction_band_eV": 0.0, "hole_mass_mₑ": 2.5, "hole_masses_by_direction_mₑ": {"in the ab plane": 4.4, "along c": 1.3}, "hole_density_of_states_mass_mₑ": 2.9, "effective_density_of_valence_states_at_300_K_per_cm3": 1.2e+20, "valence_top_at": "Z", "distance_to_the_next_valence_band_eV": 0.11}, "ground_state": {"method": "r²SCAN", "program": "dft", "energy_above_hull_meV_per_atom": 0, "magnetic_order": "none"}, "notes_on_the_results": {"notes": ["Two bands meet at the conduction bottom, to within 5 meV."]}, "run_times": {"this_property": ["r²SCAN single point with band energies (18 atoms, 36 k-points, bands at 30 k-points): 35 s on 4 vCPUs (Intel Xeon).", "r²SCAN single point with band energies, 4 runs (18 atoms, 36 k-points): from 19 s (bands at 163 k-points) to 68 s (bands at 320 k-points) on 16 vCPUs, summing to 3.6 min.", "BoltzTraP2, band interpolation and Boltzmann transport (18 atoms, 10 bands, 369 irreducible k-points): 4 s on 4 vCPUs (AMD EPYC).", "Together these used 60 vCPU-minutes."]}}